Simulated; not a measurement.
{"formula": "Sr2Gd2Ge2O", "space_group": "I4/mmm", "property": "plasma frequency and Fermi velocity", "method": {"name": "r²SCAN", "program": "The DFT code and BoltzTraP2 26.3.1", "known_error": "In our tests on 28 metals, its plasma frequencies missed the measured ones by 13% in the median and were mostly too high, most of all in the magnets Fe and FeSn, at 1.7 and 2.6 times the measured."}, "notes": ["BoltzTraP2 interpolated the bands from 712 irreducible k-points. The sums over the Fermi surface are at 300 K, without spin–orbit coupling. The plasma frequency is Drude's, unscreened. All electrons are taken to have one mean free path λ, which isn't calculated. Correlations that make electrons heavier are left out.", "These are the figures of the magnetic order that is given, and can change much with that order.", "The remaining notes are on the crystal's structure and ground state.", "r²SCAN can choose the wrong magnetic order in a metal."], "caution": "Some of these results are doubtful; see the notes after them.", "values": {"plasma_frequency_eV": 1.4, "rms_fermi_velocity_1e5_m_per_s": 4.8, "resistivity_times_mean_free_path_1e-16_ohm_m2": 132, "lowest_plasma_frequency_eV": 0.92, "highest_plasma_frequency_eV": 1.59, "resistivity_times_mean_free_path_along_best_axis_1e-16_ohm_m2": 109, "resistivity_times_mean_free_path_along_worst_axis_1e-16_ohm_m2": 224, "spin_polarisation_of_current_percent": 94}, "structure": {"cell": {"a": 4.7, "c": 16.521}, "sites": [["Sr", "4e", 0, 0, 0.1764], ["Gd", "4c", 0, 0.5, 0], ["Ge", "4e", 0, 0, 0.376], ["O", "2a", 0, 0, 0]], "relaxed_in": "r²SCAN", "starting_structure": "a guess, made by putting other elements into another crystal's structure, and relaxing or resizing it with learned potentials"}, "ground_state": {"method": "r²SCAN", "program": "dft", "energy_above_hull_meV_per_atom": 0, "magnetic_order": "ferromagnetic", "kind_of_order_is_decided_in_this_method": false}, "notes_on_the_results": {"notes": ["The plasma frequency is 1.59 eV in the ab plane and 0.92 along c, with a root mean square of 1.40.", "The resistivity times λ is 109 × 10⁻¹⁶ Ω m² in the ab plane and 224 along c, with a harmonic mean of 132.", "The mean plasma frequency is 1.38 eV for the majority spin and 0.24 eV for the minority spin, which add in squares. In these sums the two spins have 0.08 and 0.01 states per eV and atom, with root-mean-square velocities of 4.95 and 2.77 × 10⁵ m/s. With one relaxation time, the current's spin polarisation is 94%, in favour of the majority spin.", "In this method it has few carriers, whose number rests on a slight overlap of the bands, so these figures are only rough.", "The remaining notes are on the crystal's structure and ground state.", "The magnetic order is undecided, since the lowest states are too close to rank with confidence."]}, "run_times": {"this_property": ["r²SCAN single point with band energies, 8 runs (7 atoms, 576 k-points, spin-polarised): from 9 s (bands at 48 k-points) to 32 s (bands at 320 k-points) on 16 vCPUs, summing to 2.7 min.", "BoltzTraP2, band interpolation and Boltzmann transport, 4 runs (7 atoms, 10 bands): from 4 s (48 irreducible k-points) to 8 s (712 irreducible k-points) on 4 vCPUs (Intel Xeon), summing to 21 s.", "Together these used 45 vCPU-minutes."]}}